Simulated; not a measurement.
{"series": "The 180° wall on (21-30), an IDB* with a kink every 2½ cells, whose step moves those kinks, in bulk ZnO that is strained across its polar axis", "what_changes": "the biaxial strain", "about": "These values are gathered from the members' own records, and the series may have further members that aren't given here. A pair of members is compared in the methods that have both. The methods disagree on it if two put it in opposite orders, each by more than any stated margin, and it's otherwise too close to tell if one is within that margin. Signs are counted likewise. A percentage is null where the mean size is within the margin. Agreement between methods doesn't show that they're right.", "quantities": [{"quantity": "the wall's energy, in mJ/m²", "methods_and_checks": ["Plane-wave PAW DFT at 0 K in the DFT code. r²SCAN+rVV10, r²SCAN and PBEsol each have their own structures, and the LDA and HSE06 are single points on the first's, scaled to their own lattices. No directly measured wall energy was found to check these against."], "members": [{"member": "−4%", "r²SCAN+rVV10": 270.1, "r²SCAN": 242.6, "PBEsol": 232.6, "LDA": 270.3, "HSE06": 209.2}, {"member": "−3%", "r²SCAN+rVV10": 254.9, "r²SCAN": 229.3, "PBEsol": 220.0, "LDA": 255.9, "HSE06": 197.6}, {"member": "−2%", "r²SCAN+rVV10": 239.5, "r²SCAN": 215.7, "PBEsol": 207.4, "LDA": 241.4, "HSE06": 186.2}, {"member": "−1%", "r²SCAN+rVV10": 224.0, "r²SCAN": 201.9, "PBEsol": 194.8, "LDA": 226.5, "HSE06": 174.9}, {"member": "0%", "r²SCAN+rVV10": 208.9, "r²SCAN": 189.0, "PBEsol": 182.4, "LDA": 211.9, "HSE06": 164.6}, {"member": "+1%", "r²SCAN+rVV10": 193.3, "r²SCAN": 176.0, "PBEsol": 170.0, "LDA": 197.3, "HSE06": 154.4}, {"member": "+2%", "r²SCAN+rVV10": 177.9, "r²SCAN": 163.1, "PBEsol": 157.9, "LDA": 182.7, "HSE06": 144.5}, {"member": "+3%", "r²SCAN+rVV10": 162.5, "r²SCAN": 150.1, "PBEsol": 145.9, "LDA": 168.1, "HSE06": 135.1}, {"member": "+4%", "r²SCAN+rVV10": 146.4, "r²SCAN": 137.1, "PBEsol": 133.8, "LDA": 153.3, "HSE06": 126.3}, {"member": "+5%", "r²SCAN+rVV10": 127.7, "r²SCAN": 122.6, "PBEsol": 120.7, "LDA": 137.1, "HSE06": 117.1}], "agreement": {"margin": 2.0, "all methods": {"on_each_member's_sign": {"agree": 10, "disagree": 0}, "on_each_pair's_order": {"agree": 45, "disagree": 0}}, "r²SCAN against r²SCAN+rVV10": {"on_each_member's_sign": {"agree": 10, "disagree": 0}, "on_each_pair's_order": {"agree": 45, "disagree": 0}, "mean_difference": -17.8, "mean_absolute_difference_as_percent_of_the_mean_size": 8.9, "mean_absolute_difference_in_changes_between_members_as_percent_of_their_mean_size": 15.4}, "PBEsol against r²SCAN+rVV10": {"on_each_member's_sign": {"agree": 10, "disagree": 0}, "on_each_pair's_order": {"agree": 45, "disagree": 0}, "mean_difference": -24.0, "mean_absolute_difference_as_percent_of_the_mean_size": 12.0, "mean_absolute_difference_in_changes_between_members_as_percent_of_their_mean_size": 20.9}, "LDA against r²SCAN+rVV10": {"on_each_member's_sign": {"agree": 10, "disagree": 0}, "on_each_pair's_order": {"agree": 45, "disagree": 0}, "mean_difference": 3.93, "mean_absolute_difference_as_percent_of_the_mean_size": 2.0, "mean_absolute_difference_in_changes_between_members_as_percent_of_their_mean_size": 5.8}, "HSE06 against r²SCAN+rVV10": {"on_each_member's_sign": {"agree": 10, "disagree": 0}, "on_each_pair's_order": {"agree": 45, "disagree": 0}, "mean_difference": -39.5, "mean_absolute_difference_as_percent_of_the_mean_size": 19.7, "mean_absolute_difference_in_changes_between_members_as_percent_of_their_mean_size": 34.7}}}, {"quantity": "the barrier to one step of the whole wall, in mJ/m²", "methods_and_checks": ["Plane-wave PAW DFT at 0 K in the DFT code. r²SCAN+rVV10, r²SCAN and PBEsol each have their own structures, and the LDA and HSE06 are single points on the first's, scaled to their own lattices. These barriers are for a periodic cell, and none has been checked against a measurement. In AlN eight defects' effects on one changed by 100% of their mean size, on average, in a cell of twice the area."], "members": [{"member": "−4%", "r²SCAN+rVV10": 151.1, "r²SCAN": 146.3, "PBEsol": 144.7, "LDA": 161.7, "HSE06": 143.0}, {"member": "−3%", "r²SCAN+rVV10": 133.5, "r²SCAN": 129.5, "PBEsol": 128.0, "LDA": 143.5, "HSE06": 126.4}, {"member": "−2%", "r²SCAN+rVV10": 117.3, "r²SCAN": 114.1, "PBEsol": 113.1, "LDA": 126.3, "HSE06": 112.1}, {"member": "−1%", "r²SCAN+rVV10": 102.2, "r²SCAN": 100.2, "PBEsol": 99.2, "LDA": 110.4, "HSE06": 99.4}, {"member": "0%", "r²SCAN+rVV10": 88.7, "r²SCAN": 87.4, "PBEsol": 86.8, "LDA": 96.3, "HSE06": 87.2}, {"member": "+1%", "r²SCAN+rVV10": 76.2, "r²SCAN": 75.7, "PBEsol": 75.2, "LDA": 83.2, "HSE06": 76.2}, {"member": "+2%", "r²SCAN+rVV10": 64.5, "r²SCAN": 64.9, "PBEsol": 64.7, "LDA": 71.1, "HSE06": 66.2}, {"member": "+3%", "r²SCAN+rVV10": 53.0, "r²SCAN": 54.4, "PBEsol": 54.5, "LDA": 59.2, "HSE06": 56.8}, {"member": "+4%", "r²SCAN+rVV10": 42.5, "r²SCAN": 44.3, "PBEsol": 44.8, "LDA": 48.6, "HSE06": 47.6}, {"member": "+5%", "r²SCAN+rVV10": 30.5, "r²SCAN": 33.9, "PBEsol": 35.0, "LDA": 36.3, "HSE06": 37.0}], "agreement": {"margin": 2.0, "all methods": {"on_each_member's_sign": {"agree": 10, "disagree": 0}, "on_each_pair's_order": {"agree": 45, "disagree": 0}}, "r²SCAN against r²SCAN+rVV10": {"on_each_member's_sign": {"agree": 10, "disagree": 0}, "on_each_pair's_order": {"agree": 45, "disagree": 0}, "mean_difference": -0.88, "mean_absolute_difference_as_percent_of_the_mean_size": 2.7, "mean_absolute_difference_in_changes_between_members_as_percent_of_their_mean_size": 6.7}, "PBEsol against r²SCAN+rVV10": {"on_each_member's_sign": {"agree": 10, "disagree": 0}, "on_each_pair's_order": {"agree": 45, "disagree": 0}, "mean_difference": -1.35, "mean_absolute_difference_as_percent_of_the_mean_size": 3.5, "mean_absolute_difference_in_changes_between_members_as_percent_of_their_mean_size": 8.8}, "LDA against r²SCAN+rVV10": {"on_each_member's_sign": {"agree": 10, "disagree": 0}, "on_each_pair's_order": {"agree": 45, "disagree": 0}, "mean_difference": 7.71, "mean_absolute_difference_as_percent_of_the_mean_size": 9.0, "mean_absolute_difference_in_changes_between_members_as_percent_of_their_mean_size": 4.1}, "HSE06 against r²SCAN+rVV10": {"on_each_member's_sign": {"agree": 10, "disagree": 0}, "on_each_pair's_order": {"agree": 45, "disagree": 0}, "mean_difference": -0.76, "mean_absolute_difference_as_percent_of_the_mean_size": 4.9, "mean_absolute_difference_in_changes_between_members_as_percent_of_their_mean_size": 12.8}}}]}